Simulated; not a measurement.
{"property": "binding of a point defect to a dislocation", "host": "Ir", "host_structure": "fcc", "dislocation": "1/2⟨110⟩ edge dislocation", "burgers_vector": "1/2⟨110⟩, 2.71 Å long", "line": "⟨112⟩", "glide_plane": "{111}", "defect": "Al in place of Ir", "series": ["Substitutes for Ir, and its vacancy, at the 1/2⟨110⟩ edge dislocation in Ir, by defect", "Al in place of Ir at the dislocations of Ir, by dislocation", "Substitutional Al at the 1/2⟨110⟩ edge dislocation in fcc elements, by host"], "definition": "The defect's energy in the perfect crystal less that at its best place found at the core, each over the same cell without it, so that a positive value means attraction. The defect is defined by the atoms added and removed, and may take any shape.", "cell": "A periodic cell of 744 atoms, 9.4 Å long along the line, has two straight dislocations of opposite sign. Each lies 24 Å from the nearest other, and the cell was strained to cancel its mean normal stresses across the line, which leaves shear stresses of up to 1.7 GPa. Like dislocations repeat every 42 Å on a glide plane, which makes a split or spread core narrower than a lone one. One dislocation takes the defect.", "method": "Plane-wave PAW DFT in our DFT code, at 0 K, with no vibrations or spin–orbit coupling. Every run has a cutoff of 330 eV (the middle of its fade, and below the program's default for many elements), with our DFT code's larger frozen core for Ir, and Gaussian smearing of 0.25 eV. PBEsol relaxed the structures, at its own lattice. The values in r²SCAN and RPBE are single points on those, scaled to each one's own volume. Each supercell's energy follows our DFT code's search for lower electronic states, magnetic ones included. The reference is a perfect supercell of 288 atoms with the same length along the line. Forces are under 0.02 eV/Å, with the atoms over 11 Å across the line from the defect held, on a 1×1×2 k-mesh that is shifted by a quarter step. Half-shifted meshes of 2×2×7 and 3×3×7 in the two cells, run from the same moments with no new search, change PBEsol's binding by -0.05 eV, which is added to each method's value. They also decide between places within 0.08 eV.", "search": "At the core the learned potential PET-MAD made 47 relaxations, from unlike sites and from random leaps. DFT relaxed 6 structures: the lowest of those and some sites picked for their strain or bonding. The perfect crystal was searched likewise, with 1 in DFT.", "known_errors": "This kind of calculation narrowly missed its check against measurements. r²SCAN gave 9 of 13 bindings within a factor of 1.5 (median error 18%), while H in Al, N in Fe, O in Ta and Ag in Al were 36 to 70% too weak. Differences between like cases had 13 of 16 signs right, but a median error of 53%, where 50% was allowed. That covers only the hosts Al, Fe, Ni, Cu, Ag, Ta and W. In a test with embedded-atom potentials, this cell bound a vacancy 16% more strongly in Al and 26% more strongly in Cu than a cell over twice as wide. In 5 DFT repeats, a line at least half as long again changed the binding by 0.015 eV (3%) on average. In 11 random cases, a search twice as wide and from another seed changed none by over 0.03 eV (3%). On nine bindings in Al, Cu, Mo and W, eight of them in smaller cells, r²SCAN in VASP differed by 0.012 eV (2%) on average, and by at most 0.035 eV (9%). On 27 in Al, Nb and Ta it differed by 0.029 eV (4%) on average, and most for Fe, whose moments differed too: by 0.12 eV (14%) in Ta, and by 0.23 eV in Nb, where our DFT code found no binding. In 58 tests of r²SCAN, PBEsol and RPBE on small cells, these settings gave forces within 0.5% of those at 600 eV with the default cores.", "binding_energy_eV": {"PBEsol": 0.49, "r²SCAN": 0.48, "RPBE": 0.45}, "agreement": "All find attraction. They span 0.04 eV, or 8% of their mean size.", "by_place": {"about": "PBEsol's binding at each unlike place that it relaxed, on the relaxations' mesh, plus the finer meshes' change of the best place's binding. So the other rows can be 0.1 eV off.", "columns": ["x from the core's middle (Å)", "y", "the clean site's volume (% over the crystal's)", "nearest atoms", "binding (eV)"], "rows": [[-3.1, 1.3, 8.3, "12 Ir at 2.55–3.08 Å", 0.49], [-1.5, -0.9, -1.8, "12 Ir at 2.51–3.04 Å", 0.44], [2.4, -0.9, -1.9, "11 Ir at 2.51–2.83 Å", 0.43], [-4.1, -0.9, -2.1, "11 Ir at 2.51–2.79 Å", 0.34], [3.7, -3.2, -3.4, "12 Ir at 2.58–2.75 Å", 0.13], [18.2, -0.3, 0.0, "12 Ir at 2.69–2.72 Å", -0.01, "between the dislocations"]]}, "structures_in_PBEsol": {"about": "Of the main states. Atoms are given in Å from the guest, with z along the line, and at the core y normal to {111}. The crystal's nearest neighbours are 2.71 Å apart. A Löwdin charge depends on its basis, and suits only a comparison of the two places.", "clean_core": {"atoms_unlike_the_crystal's_by_common_neighbour_analysis_in_4.69_ang_of_line": {"hcp": 8, "other": 9}}, "at_the_core": {"ang_from_the_core's_middle": 3.4, "side": "away from the extra half-plane (stretched)", "clean_site's_Voronoi_volume_percent_over_the_crystal's": 8.3, "nearest_atoms": "12 Ir at 2.55–3.08 Å", "ang_off_its_site": 0.0, "host_atoms_that_moved_over_0.3_bonds": 0, "Lowdin_charge_e": -0.53, "moment_added_to_the_cell_muB": 0.0, "atoms": ["Al 0.00 0.00 0.00", "Ir 0.37 -2.20 -1.22", "Ir -1.42 2.14 0.58", "Ir 1.47 2.09 0.64", "Ir -1.41 0.03 2.30", "Ir -0.04 2.08 -1.76", "Ir -0.92 -2.29 1.17", "Ir 1.58 -0.01 -2.27", "Ir 1.49 -0.02 2.40", "Ir 1.66 -2.26 1.09", "Ir -1.65 -0.01 -2.52", "Ir 3.03 -0.02 0.06", "Ir -3.07 0.07 -0.20", "Ir -2.19 -2.24 -1.13", "Ir 0.05 2.13 2.98", "Ir 2.94 -2.28 -1.26", "Ir 3.00 2.13 -1.66", "Ir -2.84 2.25 -1.77"]}, "in_the_perfect_crystal": {"nearest_atoms": "12 Ir at 2.70–2.71 Å", "ang_off_its_site": 0.0, "host_atoms_that_moved_over_0.3_bonds": 0, "Lowdin_charge_e": -0.54, "moment_added_to_the_cell_muB": 0.0, "atoms": ["Al 0.00 0.00 0.00", "Ir -1.35 0.00 -2.34", "Ir 1.35 0.00 2.34", "Ir -1.35 0.00 2.34", "Ir 1.35 -2.21 -0.78", "Ir -1.35 2.21 0.78", "Ir 1.35 0.00 -2.34", "Ir 0.00 2.21 -1.56", "Ir 0.00 -2.21 1.56", "Ir 2.70 0.00 0.00", "Ir -2.71 0.00 0.00", "Ir -1.35 -2.21 -0.78", "Ir 1.35 2.21 0.78", "Ir 2.70 -2.21 1.56", "Ir -2.70 2.21 -1.56", "Ir -2.70 -2.21 1.56", "Ir 2.70 2.21 -1.56", "Ir 0.00 2.21 3.12", "Ir 0.00 -2.21 -3.12"]}}, "run_times": ["PBEsol relaxation of the host alone in the dipole's cell, with a search for lower electronic states, in our DFT code (744 atoms): 332 s on one H200.", "a search of a defect's sites and shapes, with the learned potential PET-MAD, 2 runs (288 to 744 atoms): 142 to 177 s each on 16 vCPUs (AMD EPYC).", "PBEsol relaxation of the defect in the dipole's cell, with a search for lower electronic states, in our DFT code, 6 runs (744 atoms): 293 to 336 s each on one H200.", "PBEsol single point of the host alone in the dipole's cell, on a finer mesh, in our DFT code (744 atoms): 432 s on one H100.", "PBEsol single point of the defect in the dipole's cell, on a finer mesh, in our DFT code, 2 runs (744 atoms): 408 to 411 s each on one H100.", "PBEsol single point of the defect in the dipole's cell, on a finer mesh, in our DFT code (744 atoms): 260 s on one H200.", "r²SCAN single point of the defect in the dipole's cell, with a search for lower electronic states, in our DFT code (744 atoms): 420 s on one H200.", "r²SCAN single point of the host alone in the dipole's cell, with a search for lower electronic states, in our DFT code (744 atoms): 437 s on one H100.", "RPBE single point of the defect in the dipole's cell, with a search for lower electronic states, in our DFT code (744 atoms): 289 s on one H100.", "RPBE single point of the host alone in the dipole's cell, with a search for lower electronic states, in our DFT code (744 atoms): 259 s on one H100.", "PBEsol relaxation of the host alone in the perfect supercell, with a search for lower electronic states, in our DFT code (288 atoms): 1,248 s on 16 vCPUs (AMD EPYC).", "PBEsol relaxation of the defect in the perfect supercell, with a search for lower electronic states, in our DFT code (288 atoms): 1,958 s on 16 vCPUs (AMD EPYC).", "PBEsol single point of the host alone in the perfect supercell, on a finer mesh, in our DFT code (288 atoms): 49 s on one H200.", "PBEsol single point of the defect in the perfect supercell, on a finer mesh, in our DFT code (288 atoms): 50 s on one H100.", "r²SCAN single point of the defect in the perfect supercell, with a search for lower electronic states, in our DFT code (288 atoms): 2,400 s on 16 vCPUs (AMD EPYC).", "r²SCAN single point of the host alone in the perfect supercell, with a search for lower electronic states, in our DFT code (288 atoms): 2,017 s on 16 vCPUs (AMD EPYC).", "RPBE single point of the defect in the perfect supercell, with a search for lower electronic states, in our DFT code (288 atoms): 1,438 s on 16 vCPUs (Intel Xeon).", "RPBE single point of the host alone in the perfect supercell, with a search for lower electronic states, in our DFT code (288 atoms): 1,355 s on 16 vCPUs (AMD EPYC)."]}